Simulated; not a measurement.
{"material": "I4/mmm Ba₂HfS₄(001) on P6₃/mmc K₃As(0001)", "family": "junctions of semiconductors and insulators", "design": {"substrate": "K3As", "film": "Ba2HfS4", "fit": 1}, "method": "One abrupt interface between two stoichiometric slabs in vacuum, at 0 K, with the film strained to the substrate. Indices are on the axes of each space group's standard setting. Each crystal was relaxed beforehand in r²SCAN+rVV10 in VASP. The learned potential PET-MAD ranked its faces and endings, and with D3 chose the arrangement, and but for magnetic metals and some other magnets set the film's thinning and inner displacements and each slab's far face, which DFT holds as they are. r²SCAN+rVV10 in our DFT code (PAW, 480 eV, dipole correction) relaxed up to 6 Å on each side of the interface, and the same atoms of each slab alone, for up to three pairs of endings. The values are those of the pair with the highest work of separation less the cost of its two cuts, which is the potential's less what the bare slabs gain in DFT. Band edges are those of the unstrained bulk crystals in HSE06, plus any spin–orbit shift from r²SCAN in VASP, lined up by the atoms' potentials in each slab's middle, and followed to the interface along any field there.", "check_against_measurements": {"summary": "The valence offsets were compared with published measurements on 103 pairs, whatever face was measured, and the conduction offsets on 40, many of them derived from measured gaps. They were 0.91 and 0.93 eV off (root mean square). Half of the valence offsets were within 0.38 eV, but 19 missed by over 1 eV, and the worst by 3.9 eV. Sorted afterwards, those with a face that is said to be made neutral by a partly filled plane, or with a warning of a field, did no better than predicting no change, and those with a gap of over 6 eV were about 1.2 eV off. The work and the dipole are unchecked. About a fifth of the library was added after this comparison: most of its magnets, ordered alloys and semimetals, every crystal of over 24 atoms, and those with Pr, Nd or a noble gas.", "properties": {"valence offset": {"bar": "missed, with a mean error in a change of 0.92 eV, against a bar of 0.35 and 1.76 for predicting no change", "least_change_taken_as_resolved": "0.95 eV"}, "conduction offset": {"bar": "missed, with a mean error in a change of 0.70 eV, against a bar of 0.35 and 1.42 for predicting no change", "least_change_taken_as_resolved": "0.95 eV"}}}, "known_limit": "Our DFT code often warns that a k-mesh, which is shifted off Γ, lacks the crystal's symmetry. For 107 bulk crystals with that warning, the HSE06 gaps were within 0.1 eV of VASP's. Its effect on the slabs is untested.", "warnings": ["Nothing tests how far the two crystals would react in time, or whether this interface could be grown. Other faces, endings or oxygen contents can give very different values."], "caution": "Some of these results are doubtful; see the notes after them.", "substrate": {"formula": "K3As", "space_group": "P6_3/mmc", "lattice_lengths_A": [5.755, 5.755, 10.17], "face": "(0001)", "cells_in_the_ending": 1, "outer_planes_before_relaxing": "K, KAs at 1.7 Å", "on_the_relaxed_bare_face": "each element's outermost atom lies at a depth of 0.0 Å for K and 1.8 Å for As", "hse06_gap_eV": 0.73, "r2scan_rvv10_gap_without_spin_orbit_coupling_eV": 0.5, "spin_orbit_coupling_included": true, "bare_ionisation_energy_eV": 2.42, "bare_electron_affinity_eV": 1.7}, "film": {"formula": "Ba2HfS4", "space_group": "I4/mmm", "lattice_lengths_A": [4.922, 4.922, 15.737], "face": "(001)", "cells_in_the_ending": 1, "outer_planes_before_relaxing": "S, Ba at 0.3 Å, HfS₂ at 2.6 Å", "on_the_relaxed_bare_face": "each element's outermost atom lies at a depth of 0.0 Å for S, 0.4 Å for Ba and 2.5 Å for Hf", "note": "The lattice lengths are the unstrained crystal's, and the bare levels the strained film's.", "hse06_gap_eV": 1.62, "r2scan_rvv10_gap_without_spin_orbit_coupling_eV": 1.15, "spin_orbit_coupling_included": true, "bare_ionisation_energy_eV": 4.85, "bare_electron_affinity_eV": 3.23}, "fit": "6 cells of Ba₂HfS₄(001) on 5 of K₃As(0001), with [100] along [1-100], in 143.4 Å² and 226 atoms; the film is strained by +1.2% and −2.6% in the plane and +0.6% along its normal", "values": {"valence_offset_eV": -1.63, "conduction_offset_eV": -0.73, "work_of_separation_J_per_m2": 0.41, "shortest_distance_across_A": 2.94, "interface_dipole_eV": 0.8, "alignment": "a broken gap (type III), with the lower conduction edge in Ba₂HfS₄ and the higher valence edge in K₃As"}, "standard_errors": {"valence_offset_eV": 0.2, "conduction_offset_eV": 0.2, "interface_dipole_eV": 0.2}, "definitions": {"valence_offset_eV": "The film's valence edge less the substrate's.", "conduction_offset_eV": "The film's conduction edge less the substrate's.", "work_of_separation_J_per_m2": "The energy to part the interface into two relaxed slabs, with the film still strained.", "shortest_distance_across_A": "The shortest distance between an atom of the substrate and one of the film.", "interface_dipole_eV": "How far joining raises the film's levels against the substrate's, from where a common vacuum level puts them.", "standard_errors": "Rough allowances for tied endings, a field in a slab, charge in r²SCAN's bands or a semimetal's gap on the k-mesh. They aren't statistical, and leave out the method's own error."}, "search": ["the learned potential PET-MAD, with D3's dispersion, relaxed 32 placings, and has a work of separation of 0.44 J/m² for this one", "K₃As ends, before relaxing and in one cell of its face, in K, KAs at 1.7 Å", "Ba₂HfS₄ ends, before relaxing and in one cell of its face, in S, Ba at 0.3 Å, HfS₂ at 2.6 Å"], "other_endings": [], "bonding": "shortest distance across 2.94 Å (S–K, the film's atom first); contacts within 1.17 times their covalent radii and 0.7 Å of both atoms' shortest: S–K 5.6 per nm² at 2.94–3.43 Å, Ba–K 0.7 per nm² at 3.64 Å", "structure": {"cell_A": [[0.0, 9.968, 0.0], [-14.387, -4.984, 0.0], [0.0, 0.0, 60.48]], "symbols": "K K As K K K As K K K As K K K As K K K As K K K As K K K As K K K As K K K As K K K As K K K As K K K As K K K As K K K As K K K As K K K As K K K As K K K As K K K As K K K As K K K As K K K As K K K As K K K As K K K As K S Ba Hf S S Ba S S Ba Hf S S Ba S S Ba Hf S S Ba S S Ba Hf S S Ba S S Ba Hf S S Ba S S Ba Hf S S Ba S S Ba Hf S S Ba S S Ba Hf S S Ba S S Ba Hf S S Ba S S Ba Hf S S Ba S S Ba Hf S S Ba S S Ba Hf S S Ba S S Ba Hf S S Ba S S Ba Hf S S Ba S S Ba Hf S S Ba S S Ba Hf S S Ba S S Ba Hf S S Ba S S Ba Hf S S Ba S", "substrate_atoms": 100, "positions_from_the_learned_potential_A": [[-11.5, 3.33, 6.56], [-11.5, 0.0, 8.32], [-8.64, 1.65, 8.31], [-11.51, 3.32, 10.06], [-8.63, 1.66, 11.74], [-11.51, 0.0, 13.45], [-11.51, 3.32, 13.45], [-8.63, 1.66, 15.16], [-11.51, 3.32, 16.83], [-11.51, 0.0, 18.54], [-8.63, 1.66, 18.54], [-11.51, 3.32, 20.25], [-8.63, 1.66, 21.91], [-11.51, 0.0, 23.62], [-11.51, 3.32, 23.62], [-8.63, 1.66, 25.33], [-11.22, 3.55, 26.99], [-11.48, 0.09, 28.31], [-8.68, 1.74, 28.62], [-11.93, 3.37, 30.27], [-5.75, 3.33, 6.56], [-5.75, 0.0, 8.32], [-2.88, 1.65, 8.31], [-5.76, 3.32, 10.06], [-2.88, 1.66, 11.74], [-5.75, 0.0, 13.45], [-5.75, 3.32, 13.45], [-2.88, 1.66, 15.16], [-5.75, 3.32, 16.83], [-5.75, 0.0, 18.54], [-2.88, 1.66, 18.54], [-5.75, 3.32, 20.25], [-2.88, 1.66, 21.91], [-5.75, 0.0, 23.62], [-5.75, 3.32, 23.62], [-2.88, 1.66, 25.33], [-5.75, 3.46, 27.11], [-5.78, 0.08, 28.8], [-2.87, 1.67, 28.61], [-5.77, 3.59, 30.59], [-8.63, -1.66, 6.56], [-8.63, 4.98, 8.32], [-5.76, 6.64, 8.31], [-8.63, -1.66, 10.06], [-5.75, 6.64, 11.74], [-8.63, 4.98, 13.45], [-8.63, -1.66, 13.45], [-5.75, 6.64, 15.16], [-8.63, -1.66, 16.83], [-8.63, 4.98, 18.54], [-5.75, 6.64, 18.54], [-8.63, -1.66, 20.25], [-5.75, 6.64, 21.91], [-8.63, 4.98, 23.62], [-8.63, -1.66, 23.62], [-5.75, 6.64, 25.33], [-8.56, -1.99, 27.0], [-8.67, 4.94, 29.6], [-5.76, 6.65, 28.92], [-8.71, -1.29, 30.19], [-14.38, -1.66, 6.56], [-14.38, 4.98, 8.32], [-11.52, -3.33, 8.31], [-0.0, 3.32, 10.06], [-11.51, -3.32, 11.74], [0.0, 0.0, 13.45], [-14.39, -1.66, 13.45], [-11.51, -3.32, 15.16], [-14.39, -1.66, 16.83], [0.0, 0.0, 18.54], [-11.51, -3.32, 18.54], [-14.39, -1.66, 20.25], [-11.51, -3.32, 21.91], [0.0, 0.0, 23.62], [-14.39, -1.66, 23.62], [-11.51, -3.32, 25.33], [-0.3, 3.42, 27.0], [-0.02, 0.08, 28.77], [-11.42, -3.28, 28.68], [-13.83, -1.42, 30.24], [-2.87, 8.31, 6.56], [-2.87, 4.98, 8.32], [-0.01, 6.64, 8.31], [-2.88, 8.31, 10.06], [0.0, 6.64, 11.74], [-2.88, 4.98, 13.45], [-2.88, 8.31, 13.45], [0.0, 6.64, 15.16], [-2.88, 8.31, 16.83], [-2.88, 4.98, 18.54], [0.0, 6.64, 18.54], [-2.88, 8.31, 20.25], [0.0, 6.64, 21.91], [-2.88, 4.98, 23.62], [-2.88, 8.31, 23.62], [0.0, 6.64, 25.33], [-2.87, 8.08, 26.99], [-2.84, 4.87, 29.58], [-0.09, 6.64, 28.69], [-2.96, 8.53, 30.18], [-12.95, 4.09, 53.92], [-10.55, 1.6, 53.51], [-12.95, 4.09, 51.39], [-10.55, 4.09, 51.34], [-12.95, 1.6, 51.36], [-10.55, 1.6, 49.1], [-12.95, 4.1, 48.79], [-10.55, 1.6, 46.01], [-12.95, 4.09, 45.7], [-10.55, 1.6, 43.45], [-12.95, 1.6, 43.44], [-10.55, 4.09, 43.45], [-8.15, -0.89, 41.19], [-10.55, 1.6, 40.88], [-12.95, 4.09, 38.1], [-10.55, 1.6, 37.79], [-8.16, -0.91, 35.59], [-10.55, -0.92, 35.53], [-8.16, 1.6, 35.58], [-10.42, 1.51, 33.4], [-8.1, -0.84, 33.02], [-12.95, -0.89, 53.92], [-10.55, -3.38, 53.51], [-12.95, -0.89, 51.39], [-10.55, -0.9, 51.34], [-12.95, -3.38, 51.36], [-10.55, -3.38, 49.1], [-12.95, -0.89, 48.79], [-10.55, -3.38, 46.01], [-12.95, -0.89, 45.7], [-10.55, -3.38, 43.45], [-12.95, -3.38, 43.44], [-10.55, -0.89, 43.45], [-8.15, 4.1, 41.19], [-10.55, -3.38, 40.88], [-12.95, -0.89, 38.1], [-10.55, -3.38, 37.79], [-8.15, 4.1, 35.53], [-10.55, 4.09, 35.43], [-8.17, 6.58, 35.48], [-10.67, -3.37, 33.34], [-8.1, 4.08, 32.89], [-3.36, -0.89, 53.92], [-0.96, 6.58, 53.51], [-3.36, -0.89, 51.39], [-0.96, 9.07, 51.34], [-3.35, 6.58, 51.36], [-0.96, 6.59, 49.1], [-3.36, -0.89, 48.79], [-0.96, 6.59, 46.01], [-3.36, -0.89, 45.7], [-0.96, 6.59, 43.45], [-3.36, 6.59, 43.44], [-0.96, 9.08, 43.45], [-12.95, -0.89, 41.19], [-0.96, 6.59, 40.88], [-3.36, -0.89, 38.1], [-0.96, 6.59, 37.79], [-12.96, -0.89, 35.57], [-0.97, 4.08, 35.43], [-12.93, 1.6, 35.53], [-0.85, 6.6, 33.33], [-12.86, -0.83, 32.98], [-3.36, 4.09, 53.92], [-0.96, 1.6, 53.51], [-3.36, 4.09, 51.39], [-0.96, 4.09, 51.34], [-3.35, 1.6, 51.36], [-0.96, 1.6, 49.1], [-3.36, 4.1, 48.79], [-0.96, 1.6, 46.01], [-3.36, 4.09, 45.7], [-0.96, 1.6, 43.45], [-3.36, 1.6, 43.44], [-0.96, 4.09, 43.45], [-12.95, 4.1, 41.19], [-0.96, 1.6, 40.88], [-3.36, 4.09, 38.1], [-0.96, 1.6, 37.79], [-12.95, 4.1, 35.56], [-0.96, 9.06, 35.52], [-12.97, -3.38, 35.53], [-1.1, 1.53, 33.39], [-13.03, 4.14, 32.95], [-8.16, -0.89, 53.92], [-5.75, 6.58, 53.51], [-8.15, -0.89, 51.39], [-5.76, -0.9, 51.34], [-8.15, 6.58, 51.36], [-5.76, 6.59, 49.1], [-8.15, -0.89, 48.79], [-5.76, 6.59, 46.01], [-8.15, -0.89, 45.7], [-5.76, 6.59, 43.45], [-8.15, 6.59, 43.44], [-5.76, -0.89, 43.45], [-3.36, 4.1, 41.19], [-5.76, 6.59, 40.88], [-8.15, -0.89, 38.1], [-5.76, 6.59, 37.79], [-3.37, 4.1, 35.53], [-5.76, 4.09, 35.5], [-3.34, 6.58, 35.48], [-5.77, 6.67, 33.25], [-3.42, 4.08, 32.89], [-8.16, 4.09, 53.92], [-5.75, 1.6, 53.51], [-8.15, 4.09, 51.39], [-5.76, 4.09, 51.34], [-8.15, 1.6, 51.36], [-5.76, 1.6, 49.1], [-8.15, 4.1, 48.79], [-5.76, 1.6, 46.01], [-8.15, 4.09, 45.7], [-5.76, 1.6, 43.45], [-8.15, 1.6, 43.44], [-5.76, 4.09, 43.45], [-3.36, -0.89, 41.19], [-5.76, 1.6, 40.88], [-8.15, 4.09, 38.1], [-5.76, 1.6, 37.79], [-3.36, -0.92, 35.59], [-5.76, -0.93, 35.58], [-3.36, 1.6, 35.58], [-5.75, 1.48, 33.54], [-3.41, -0.84, 33.01]], "relaxed_positions_A": [[-11.5, 3.33, 6.56], [-11.5, 0.0, 8.32], [-8.64, 1.65, 8.31], [-11.51, 3.32, 10.06], [-8.63, 1.66, 11.74], [-11.51, 0.0, 13.45], [-11.51, 3.32, 13.45], [-8.63, 1.66, 15.16], [-11.51, 3.32, 16.83], [-11.51, 0.0, 18.54], [-8.63, 1.66, 18.54], [-11.51, 3.32, 20.25], [-8.63, 1.66, 21.91], [-11.51, 0.0, 23.62], [-11.51, 3.32, 23.62], [-8.63, 1.66, 25.33], [-11.23, 3.56, 26.97], [-11.5, 0.1, 28.29], [-8.69, 1.75, 28.64], [-11.91, 3.36, 30.25], [-5.75, 3.33, 6.56], [-5.75, 0.0, 8.32], [-2.88, 1.65, 8.31], [-5.76, 3.32, 10.06], [-2.88, 1.66, 11.74], [-5.75, 0.0, 13.45], [-5.75, 3.32, 13.45], [-2.88, 1.66, 15.16], [-5.75, 3.32, 16.83], [-5.75, 0.0, 18.54], [-2.88, 1.66, 18.54], [-5.75, 3.32, 20.25], [-2.88, 1.66, 21.91], [-5.75, 0.0, 23.62], [-5.75, 3.32, 23.62], [-2.88, 1.66, 25.33], [-5.76, 3.45, 27.08], [-5.8, 0.09, 28.78], [-2.88, 1.69, 28.63], [-5.77, 3.6, 30.54], [-8.63, -1.66, 6.56], [-8.63, 4.98, 8.32], [-5.76, 6.64, 8.31], [-8.63, -1.66, 10.06], [-5.75, 6.64, 11.74], [-8.63, 4.98, 13.45], [-8.63, -1.66, 13.45], [-5.75, 6.64, 15.16], [-8.63, -1.66, 16.83], [-8.63, 4.98, 18.54], [-5.75, 6.64, 18.54], [-8.63, -1.66, 20.25], [-5.75, 6.64, 21.91], [-8.63, 4.98, 23.62], [-8.63, -1.66, 23.62], [-5.75, 6.64, 25.33], [-8.56, -1.99, 26.98], [-8.67, 4.94, 29.62], [-5.76, 6.66, 28.91], [-8.72, -1.3, 30.16], [-14.38, -1.66, 6.56], [-14.38, 4.98, 8.32], [-11.52, -3.33, 8.31], [-0.0, 3.32, 10.06], [-11.51, -3.32, 11.74], [0.0, 0.0, 13.45], [-14.39, -1.66, 13.45], [-11.51, -3.32, 15.16], [-14.39, -1.66, 16.83], [0.0, 0.0, 18.54], [-11.51, -3.32, 18.54], [-14.39, -1.66, 20.25], [-11.51, -3.32, 21.91], [0.0, 0.0, 23.62], [-14.39, -1.66, 23.62], [-11.51, -3.32, 25.33], [-0.31, 3.43, 26.98], [-0.01, 0.08, 28.76], [-11.4, -3.29, 28.72], [-13.83, -1.42, 30.24], [-2.87, 8.31, 6.56], [-2.87, 4.98, 8.32], [-0.01, 6.64, 8.31], [-2.88, 8.31, 10.06], [0.0, 6.64, 11.74], [-2.88, 4.98, 13.45], [-2.88, 8.31, 13.45], [0.0, 6.64, 15.16], [-2.88, 8.31, 16.83], [-2.88, 4.98, 18.54], [0.0, 6.64, 18.54], [-2.88, 8.31, 20.25], [0.0, 6.64, 21.91], [-2.88, 4.98, 23.62], [-2.88, 8.31, 23.62], [0.0, 6.64, 25.33], [-2.88, 8.09, 26.97], [-2.84, 4.88, 29.6], [-0.1, 6.65, 28.73], [-2.96, 8.55, 30.15], [-12.95, 4.09, 53.92], [-10.55, 1.6, 53.51], [-12.95, 4.09, 51.39], [-10.55, 4.09, 51.34], [-12.95, 1.6, 51.36], [-10.55, 1.6, 49.1], [-12.95, 4.09, 48.79], [-10.55, 1.6, 46.01], [-12.95, 4.09, 45.7], [-10.55, 1.6, 43.44], [-12.95, 1.6, 43.44], [-10.55, 4.09, 43.44], [-8.15, -0.89, 41.18], [-10.55, 1.6, 40.88], [-12.95, 4.09, 38.1], [-10.55, 1.6, 37.79], [-8.16, -0.92, 35.57], [-10.55, -0.91, 35.55], [-8.15, 1.6, 35.56], [-10.42, 1.52, 33.39], [-8.11, -0.85, 33.01], [-12.95, -0.89, 53.92], [-10.55, -3.39, 53.51], [-12.95, -0.89, 51.39], [-10.55, -0.9, 51.34], [-12.95, -3.38, 51.36], [-10.55, -3.38, 49.1], [-12.95, -0.89, 48.79], [-10.55, -3.38, 46.01], [-12.95, -0.89, 45.7], [-10.55, -3.38, 43.44], [-12.95, -3.38, 43.44], [-10.55, -0.89, 43.44], [-8.15, 4.09, 41.18], [-10.55, -3.38, 40.88], [-12.95, -0.89, 38.1], [-10.55, -3.38, 37.79], [-8.15, 4.1, 35.49], [-10.55, 4.09, 35.46], [-8.16, 6.58, 35.49], [-10.68, -3.38, 33.3], [-8.11, 4.09, 32.89], [-3.36, -0.89, 53.92], [-0.96, 6.58, 53.51], [-3.36, -0.89, 51.39], [-0.96, 9.07, 51.34], [-3.35, 6.58, 51.36], [-0.96, 6.59, 49.1], [-3.36, -0.89, 48.79], [-0.96, 6.59, 46.01], [-3.36, -0.89, 45.7], [-0.96, 6.59, 43.44], [-3.36, 6.59, 43.44], [-0.96, 9.08, 43.44], [-12.95, -0.89, 41.18], [-0.96, 6.59, 40.88], [-3.36, -0.89, 38.1], [-0.96, 6.59, 37.79], [-12.96, -0.89, 35.54], [-0.97, 4.09, 35.46], [-12.93, 1.61, 35.53], [-0.84, 6.6, 33.3], [-12.86, -0.84, 32.98], [-3.36, 4.09, 53.92], [-0.96, 1.6, 53.51], [-3.36, 4.09, 51.39], [-0.96, 4.09, 51.34], [-3.35, 1.6, 51.36], [-0.96, 1.6, 49.1], [-3.36, 4.09, 48.79], [-0.96, 1.6, 46.01], [-3.36, 4.09, 45.7], [-0.96, 1.6, 43.44], [-3.36, 1.6, 43.44], [-0.96, 4.09, 43.44], [-12.95, 4.09, 41.18], [-0.96, 1.6, 40.88], [-3.36, 4.09, 38.1], [-0.96, 1.6, 37.79], [-12.95, 4.09, 35.53], [-0.96, 9.06, 35.54], [-12.98, -3.38, 35.52], [-1.1, 1.53, 33.37], [-13.02, 4.14, 32.95], [-8.16, -0.89, 53.92], [-5.75, 6.58, 53.51], [-8.16, -0.89, 51.39], [-5.76, -0.9, 51.34], [-8.15, 6.58, 51.36], [-5.76, 6.59, 49.1], [-8.15, -0.89, 48.79], [-5.76, 6.59, 46.01], [-8.15, -0.89, 45.7], [-5.76, 6.59, 43.44], [-8.15, 6.59, 43.44], [-5.76, -0.89, 43.44], [-3.36, 4.09, 41.18], [-5.76, 6.59, 40.88], [-8.15, -0.89, 38.1], [-5.76, 6.59, 37.79], [-3.37, 4.1, 35.49], [-5.76, 4.09, 35.52], [-3.35, 6.58, 35.49], [-5.76, 6.66, 33.23], [-3.41, 4.09, 32.88], [-8.16, 4.09, 53.92], [-5.75, 1.6, 53.51], [-8.16, 4.09, 51.39], [-5.76, 4.09, 51.34], [-8.15, 1.6, 51.36], [-5.76, 1.6, 49.1], [-8.15, 4.09, 48.79], [-5.76, 1.6, 46.01], [-8.15, 4.09, 45.7], [-5.76, 1.6, 43.44], [-8.15, 1.6, 43.44], [-5.76, 4.09, 43.44], [-3.36, -0.89, 41.18], [-5.76, 1.6, 40.88], [-8.15, 4.09, 38.1], [-5.76, 1.6, 37.79], [-3.36, -0.92, 35.57], [-5.76, -0.92, 35.58], [-3.36, 1.6, 35.56], [-5.76, 1.48, 33.49], [-3.4, -0.85, 33.01]], "largest_force_eV_per_A": 0.044}, "notes_on_the_results": {"warnings": ["The slab of Ba₂HfS₄ carries a field, by which its levels are put 0.23 eV lower at the interface than in its middle. The values are less sure for that.", "In r²SCAN's narrower gaps the two crystals' bands overlap, so charge that passes between them may make the offsets too small."]}, "run_times": ["structure search with the learned potential PET-MAD and D3 (226 atoms): 198 s on 16 vCPUs (AMD EPYC).", "r²SCAN+rVV10 potentials and edges of a bulk crystal in our DFT code, 2 runs (7 to 8 atoms): 5 to 10 s each on 16 vCPUs (AMD EPYC).", "HSE06 band edges of a bulk crystal in our DFT code, 2 runs (7 to 8 atoms): 9 s each on 16 vCPUs (AMD EPYC).", "r²SCAN+rVV10 relaxation of a slab in our DFT code, 3 runs (100 to 226 atoms): 103 to 2,002 s each on 16 vCPUs (Intel Xeon).", "r²SCAN+rVV10 single point of a slab in our DFT code, 3 runs (100 to 226 atoms): 180 to 499 s each on 16 vCPUs (Intel Xeon)."]}